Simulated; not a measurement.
{"formula": "Fr2CuCrS4", "space_group": "Fddd", "property": "relaxed structure and formation energy", "method": {"name": "r²SCAN+rVV10", "program": "dft", "known_error": "On compounds with a large volume per atom in our tests, it missed measured formation enthalpies by 0.06 eV per atom and volumes by 1.7% on average."}, "notes": ["DFT took every step of the relaxation. No distortion of lower symmetry was looked for, except any that an order of spins or orbitals brings, so the crystal may be unstable against one.", "The values with spin–orbit coupling rest on a further run, with no atom moved and the spins started along c. All the others leave it out.", "The hull is built from a list of measured and predicted phases of these elements, in the same method. Most of those were relaxed by a learned potential and then loosely by DFT, which in a few left the potential's cell as it was.", "The states at the Fermi level are averaged over about 0.1 eV.", "Our list of phases has no other structure of this formula, so none was compared.", "Nearly all the compounds of Fr from which the hull is built are copies of like elements' compounds, so a missing competing phase is likelier than usual.", "Francium has no stable isotope, so this crystal is radioactive.", "Without a U, r²SCAN+rVV10 can turn an insulating sulfide or selenide with moments into a metal, as r²SCAN did GaV₄S₈ in our tests, though most such metals had no gap in HSE06 either.", "r²SCAN+rVV10 can give a metal moments that are too large, or that the real one lacks, and can choose the wrong order."], "caution": "Some of these results are doubtful; see the notes after them.", "structure": {"origin_choice": 2, "cell": {"a": 5.439, "b": 14.12, "c": 24.299}, "sites": [["Fr", "16g", 0.125, 0.125, 0.301], ["Cu", "8a", 0.125, 0.125, 0.125], ["Cr", "8b", 0.125, 0.125, 0.625], ["S", "32h", 0.1065, 0.2868, 0.8251]], "relaxed_in": "r²SCAN+rVV10", "before_relaxation": {"source": "a guess, made by putting other elements into another crystal's structure, with its cell estimated from like compounds, by learned potentials and a fit to DFT's volumes", "space_group": "Fddd", "origin_choice": 2, "cell": {"a": 5.552, "b": 14.323, "c": 24.989}, "sites": [["Fr", "16g", 0.125, 0.125, 0.3012], ["Cu", "8a", 0.125, 0.125, 0.125], ["Cr", "8b", 0.125, 0.125, 0.625], ["S", "32h", 0.1054, 0.2875, 0.8258]]}}, "values": {"formation_energy_eV_per_atom": -0.984, "energy_above_hull_meV_per_atom": 1, "band_gap_eV": 0.0, "states_at_fermi_level_per_eV_per_atom": 0.49, "unenhanced_sommerfeld_coefficient_mJ_per_K2_per_mol_of_atoms": 1.16, "density_g_per_cm3": 4.91, "volume_Å3_per_atom": 29.16, "magnetic_order": "ferromagnetic", "kind_of_order_is_decided_in_this_method": true, "net_moment_μB_per_formula_unit": 1.0, "formation_energy_with_spin_orbit_eV_per_atom": -0.986, "band_gap_with_spin_orbit_eV": 0.0, "states_at_fermi_level_with_spin_orbit_per_eV_per_atom": 0.49, "dimensions_of_bonding": 3, "is_polar": false, "nearest_neighbours_Å": {"Cr–S": 2.15, "Cu–S": 2.27, "Fr–S": 3.52}, "neighbours": {"Fr": "8 S at 3.52 to 3.78 Å", "Cu": "4 S at 2.27 Å and 2 Cr at 2.72 Å [CuS₄ tetrahedron, angles 100 to 115°]", "Cr": "4 S at 2.15 Å and 2 Cu at 2.72 Å [CrS₄ tetrahedron]", "S": "1 Cr at 2.15 Å, 1 Cu at 2.27 Å (Cr–S–Cu 76°) and 4 Fr at 3.52 to 3.78 Å"}, "lowest_mixture_of_other_formulas": [{"formula": "FrCu2S2", "space_group": "I4/mmm", "share_of_atoms": 0.312, "formation_energy_eV_per_atom": -0.689, "structure_is_by_analogy": true}, {"formula": "FrCr3S5", "space_group": "C2/m", "share_of_atoms": 0.281, "formation_energy_eV_per_atom": -1.174, "structure_is_by_analogy": true}, {"formula": "Fr3CrS4", "space_group": "Pnma", "share_of_atoms": 0.25, "formation_energy_eV_per_atom": -1.161, "structure_is_by_analogy": true}, {"formula": "Fr2S3", "space_group": "Cmc2_1", "share_of_atoms": 0.156, "formation_energy_eV_per_atom": -0.96, "structure_is_by_analogy": true}], "energy_above_that_mixture_meV_per_atom": 1}, "notes_on_the_results": {"notes": ["Through its 4 S, Cu shares edges with 2 Cr. Through its 4 S, Cr shares edges with 2 Cu. That count leaves out Fr.", "The formation energy is relative to bcc Fr (a calculated form, as the solid has never been made), fcc Cu, antiferromagnetic bcc Cr and orthorhombic S₈.", "The relaxed crystal is itself among the listed phases, one built by analogy with a form of Cs₂CuCrS₄.", "The gap depends on the magnetic order: on the k-points of the final runs in r²SCAN+rVV10, an order with opposed spins at +5.9 meV per Cr has a gap of about 0.3 eV, where the given order has none."]}, "run_times": {"relaxation_and_ground_state": ["r²SCAN+rVV10 single point (16 atoms, 20 k-points, spin-polarised): 6.2 min on 4 vCPUs (Intel Xeon).", "r²SCAN+rVV10 single point, 17 runs: from 16 s (16 atoms, 160 k-points, light settings) to 18 min (32 atoms, 120 k-points, spin-polarised) on 16 vCPUs (Intel Xeon), summing to 55 min.", "r²SCAN+rVV10 relaxation, 3 runs (spin-polarised): from 3.9 min (16 atoms, 80 k-points, 5 steps) to 27 min (32 atoms, 60 k-points, 7 steps) on 16 vCPUs (Intel Xeon), summing to 38 min.", "r²SCAN+rVV10 single point with band energies, 3 runs (16 atoms, 240 k-points, spin-polarised): from 1.8 min (bands at 22 k-points) to 3.8 min (bands at 130 k-points) on 16 vCPUs (Intel Xeon), summing to 7.6 min.", "r²SCAN+rVV10 single point with density of states (16 atoms, 40 k-points, 320-point k-mesh for the density of states, spin-polarised): 93 s on 16 vCPUs (Intel Xeon).", "r²SCAN+rVV10+SOC single point with density of states (16 atoms, 40 k-points, 320-point k-mesh for the density of states): 11 min on 16 vCPUs (Intel Xeon).", "Together these used 31 vCPU-hours."]}}